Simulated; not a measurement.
{"property": "nucleation of a metal on a surface: a small cluster, flat against heaped", "metal": "Zn", "atoms": 4, "substrate": "α-cristobalite SiO₂(101) with 2.4 OSiMe₃ and 2.4 OH per nm²", "series": ["Zn clusters on α-cristobalite SiO₂(101) with 2.4 OSiMe₃ and 2.4 OH per nm², by the number of atoms", "Clusters of 4 atoms on α-cristobalite SiO₂(101) with 2.4 OSiMe₃ and 2.4 OH per nm², by the metal", "Clusters of 4 Zn atoms, by the substrate"], "slab": "The slab was cut from the bulk crystal, with two sheets of tetrahedra. Its lowest layers are held at the bulk's places, and their cut bonds are capped with H. Its top was annealed with the learned potential PET-MAD-S 1.6, and r²SCAN+rVV10 then chose among several forms. SiMe₃ took the place of H in half of the silanols. Its cell has 160 atoms. The groups are crowded, and this is one of several ways to place them.", "method": "Plane-wave PAW DFT, with a dipole correction, a 2×2 k-mesh and 0.03 eV of Gaussian smearing, from which the energies are extrapolated to none. r²SCAN+rVV10 (cutoff 570 eV) chose the structures. PBEsol (510 eV) and rev-vdW-DF2 (510 eV) relaxed those again wherever they give a value, with no wider search. All are on r²SCAN+rVV10's lattice. HSE06+D3(BJ) (510 eV) gives single points on r²SCAN+rVV10's structures. In the DFT code each final energy had a search for lower electronic states with collinear spins, which doesn't try every magnetic order. There is no spin–orbit, zero-point or thermal term, and no vibrations were calculated. The free atom is in each method's lowest state, which needn't be the real atom's.", "search": "The learned potentials PET-MAD-S v1.6.0 and PET-OMat-S v1.0.0 (with D3) and a third one relaxed 562 random, grown and altered starts, some of them as deep as the lone adatom, and any that split or came within 4.3 Å of its periodic image was dropped. r²SCAN+rVV10 at 450 eV on a 1×1 k-mesh shifted off Γ began to relax 30 of their low structures, and went on with 16, of which 1 had the full settings. A potential also chose some of the relaxations' steps, but every structure here ends on DFT's own forces (at most 0.06 eV/Å, or 0.08 in the other relaxed methods).", "definitions": "A cluster is heaped if an atom sits on top of others, or stands over 1.2 Å above one and clearly further from the slab, so an upright one counts. Any other is called flat, and can be tilted, puckered or even three-dimensional. Either may be a saddle. One under which a bond of the slab has parted counts apart, as reacted. Reactions, alloying and defects weren't searched for. But for their difference, the energies are of the lower of flat and heaped, and a positive binding is a gain.", "known_errors": "This method missed our own marks against measurements. In r²SCAN+rVV10, dimers' binding on metals had a median error of 47% (0.09 eV; always guessing the measured median gives 34%), too strong in 6 of 14, with the right sign in 10 of 11 changes over 0.1 eV. Lone atoms' binding, nearly all on metals, had a median error of 26% (0.53 eV; always guessing the measured median gives 15%), too strong in 21 of 26, with the right sign in 48 of 62 changes over 0.1 eV. Whether the flat cluster of six is the lower gave the observed wetting in 50 of 59 pairs, and wrongly said 'wets' in 9 and 'does not wet' in 0, while guessing that metals alone are wetted gets 50. No nitride, silica or passivated face was among these. A search of twice the effort from another seed, on 25 random pairs of this sort, ended over 0.1 eV lower for 8 of 129 structures and as much higher for 1 (by at most 1.2 eV, or 11% of that one's binding against free atoms). It found 6 forms that the first hadn't, and missed 3. With a denser mesh (and a metal one layer thicker) or a wider sheet, the binding per atom of 12 clusters of four against free atoms moved by at most 0.09 eV (2%). Heaped less flat moved by at most 0.11 eV (10% of its mean size), but for one case whose new search missed the lowest heap, by 2.0 eV.", "doubts": ["Some of these results are doubtful; see the notes after them."], "energies_eV": {"binding per atom, against lone adatoms": {"r²SCAN+rVV10": 0.22, "PBEsol": 0.35, "rev-vdW-DF2": 0.07, "HSE06+D3(BJ)": -0.04}, "binding of the last atom, against a lone adatom": {"r²SCAN+rVV10": 0.58, "PBEsol": 0.83, "rev-vdW-DF2": 0.24}, "energy per atom over the bulk metal": {"r²SCAN+rVV10": 1.24, "PBEsol": 1.17, "rev-vdW-DF2": 0.86}, "binding per atom, against free atoms": {"r²SCAN+rVV10": 0.45, "PBEsol": 0.41, "rev-vdW-DF2": 0.24, "HSE06+D3(BJ)": 0.36}, "binding against two clusters, of 2 and 2 atoms": {"r²SCAN+rVV10": 0.84, "PBEsol": 1.06, "rev-vdW-DF2": 0.44, "HSE06+D3(BJ)": 0.13}}, "agreement_on_the_sign": {"binding per atom, against lone adatoms": "too close to tell, as a value is within 0.04 eV of zero"}, "forms_not_found": {"flat": "Of the flat structures that r²SCAN+rVV10 followed, 13 became heaped."}, "structures_in_r²SCAN+rVV10": {"surface_cell_ang": [[12.86, 0.0], [-2.05, 12.69]], "heaped": {"shape": "three-dimensional", "raised_atoms": 3, "distances_between_neighbours_ang": [2.59, 2.59, 2.59, 2.62, 2.62, 2.62], "each_atom's_nearest_in_the_slab_ang": ["H 3.26", "H 2.86, H 3.03, H 3.20", "H 3.36", "H 2.91"], "heights_over_the_clean_slab's_highest_atom_but_H_ang": [1.84, -0.35, 1.51, 1.94], "largest_move_of_a_slab_atom_but_H_ang": 0.35, "bader_charge_e": 0.09, "atoms'_Hirshfeld_moments_muB": [0.0, 0.0, 0.0, 0.0], "moment_of_the_cell_muB": 0.0, "highest_filled_and_lowest_empty_level_on_the_mesh_from_the_vacuum_eV": [-5.54, -2.47], "binding_within_the_cluster_lifted_off_and_frozen_eV": 1.44, "binding_of_that_frozen_cluster_to_the_slab_eV": 0.36, "distance_to_its_periodic_image_ang": 10.3, "atoms_from_its_middle_ang": ["Zn 0.36 1.42 0.61", "Zn -0.25 0.13 -1.59", "Zn 1.20 -1.00 0.27", "Zn -1.31 -0.55 0.71"], "nearest_slab_atoms_ang": ["H 0.62 2.72 -2.42", "H -1.41 -2.65 -1.30", "H -3.38 -0.34 -2.06", "H 3.29 2.58 -0.24", "H 0.93 4.05 -1.30", "H 1.07 -3.27 -2.20", "H 3.13 1.23 -1.35"]}}, "states_in_HSE06+D3(BJ)": {"heaped": {"moment_of_the_cell_muB": 0.0, "highest_filled_and_lowest_empty_level_on_the_mesh_from_the_vacuum_eV": [-5.59, -2.19]}, "clean slab": {"band_edges_from_the_vacuum_on_a_2x2_mesh_through_Gamma_eV": [-7.51, -0.78]}}, "lone_adatom": {"binding_against_the_free_atom_eV": {"r²SCAN+rVV10": 0.23, "PBEsol": 0.07, "rev-vdW-DF2": 0.17, "HSE06+D3(BJ)": 0.39}, "in_r²SCAN+rVV10": {"each_atom's_nearest_in_the_slab_ang": ["H 2.97, H 3.05, H 3.17, H 3.23, O 3.24, O 3.36"], "heights_over_the_clean_slab's_highest_atom_but_H_ang": [-1.41], "largest_move_of_a_slab_atom_but_H_ang": 0.22, "bader_charge_e": 0.07, "atoms'_Hirshfeld_moments_muB": [0.0], "moment_of_the_cell_muB": 0.0, "highest_filled_and_lowest_empty_level_on_the_mesh_from_the_vacuum_eV": [-5.51, -0.99]}}, "free_atom's_unpaired_electrons": {"r²SCAN+rVV10": 0.0, "PBEsol": 0.0, "rev-vdW-DF2": 0.0, "HSE06+D3(BJ)": 0.0}, "bulk_metal_cohesive_energy_eV": {"r²SCAN+rVV10": 1.69, "PBEsol": 1.58, "rev-vdW-DF2": 1.1}, "clean_slab_in_r²SCAN+rVV10": {"band_edges_from_the_vacuum_on_a_2x2_mesh_through_Gamma_eV": [-6.86, -0.93]}, "other_runs": "Those of the lone adatom, the clean slab and the other references are in this pair's record of two atoms, and each smaller cluster's in its own.", "notes_on_the_results": {"doubts": ["The lone adatom lies 1.4 Å below the slab's highest atom but H, and so in the surface or a hollow of it.", "Under the flat cluster of 3, a slab atom over 4.5 Å away moved by 0.7 Å, so its energy may include a change of the surface itself.", "An atom of the flat cluster of 3 lies 1.5 Å below the slab's highest atom but H, and so in the surface or a hollow of it.", "An atom of the heaped cluster of 3 lies 1.4 Å below the slab's highest atom but H, and so in the surface or a hollow of it.", "In r²SCAN+rVV10 the lone adatom has sunk into the surface, while 3 of the 4 atoms of the cluster that the energies use lie over 1.5 Å higher. So its bindings against lone adatoms include the cost of bringing those up, and don't say how atoms bind when they meet on top of the surface."]}, "run_times": ["relaxations with a learned potential, and not DFT, 5 runs (164 atoms): 1 to 25 s each on one shared H100.", "search for a cluster's structures on the learned potential PET-MAD-S v1.6.0 (164 atoms): 802 s on 8 vCPUs (Intel Xeon).", "search for a cluster's structures on the learned potential PET-OMat-S v1.0.0 (164 atoms): 1,317 s on 8 vCPUs (Intel Xeon).", "r²SCAN+rVV10 points of a first look at a cluster, in the DFT code, 7 runs (164 atoms): 12 to 13 s each on one H100.", "r²SCAN+rVV10 points of a first look at a cluster (first steps chosen on PET-MAD-S v1.6.0, corrected to them), in the DFT code, 12 runs (164 atoms): 21 to 36 s each on one H100.", "r²SCAN+rVV10 points of a first look at a cluster (first steps chosen on PET-OMat-S v1.0.0, corrected to them), in the DFT code, 11 runs (164 atoms): 19 to 30 s each on one H100.", "r²SCAN+rVV10 points that relax a cluster, in the DFT code, 6 runs (164 atoms): 17 to 44 s each on one H100.", "r²SCAN+rVV10 points that relax a cluster (first steps chosen on PET-MAD-S v1.6.0, corrected to them), in the DFT code, 6 runs (164 atoms): 24 to 101 s each on one H100.", "r²SCAN+rVV10 points that relax a cluster, with the search for lower states, in the DFT code (164 atoms): 18 s on one H100.", "r²SCAN+rVV10 points that relax a cluster (first steps chosen on PET-OMat-S v1.0.0, corrected to them), in the DFT code, 4 runs (164 atoms): 33 to 72 s each on one H100.", "search for a cluster's structures at the lone adatom's depth, on the learned potential PET-MAD-S v1.6.0, 2 runs (164 atoms): 289 to 418 s each on 16 vCPUs (AMD EPYC, Intel Xeon).", "search for a cluster's structures at the lone adatom's depth, on the learned potential PET-OMat-S v1.0.0, 2 runs (164 atoms): 397 to 442 s each on 16 vCPUs (AMD EPYC).", "PBEsol points that relax a cluster, with the search for lower states, in the DFT code (164 atoms): 25 s on one H100.", "rev-vdW-DF2 points that relax a cluster, with the search for lower states, in the DFT code (164 atoms): 31 s on one H100.", "HSE06+D3(BJ) single point of a cluster on its slab, with the search for lower states, in the DFT code (164 atoms): 55 s on one H100.", "r²SCAN+rVV10 single points of a cluster lifted off its slab, with the search for lower states, in the DFT code (4 atoms): 9 s on one H100."]}